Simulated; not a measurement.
{"formula": "Ca2ZnAs2", "space_group": "Ibam", "property": "elastic stiffness", "method": {"name": "r²SCAN, from the stresses under strains of about 1% with the atoms relaxed, at 0 K", "program": "dft", "known_error": "In our tests of r²SCAN on semiconductors and insulators without moments, the bulk modulus was typically 6% from the measured one (167 crystals), and the shear modulus 4%, mostly too high (57)."}, "notes": ["The constants are the independent ones, in Voigt's notation, with x along a and y in the plane of a and b.", "The first three moduli are a polycrystal's, as Hill's means of Reuss's and Voigt's bounds, and they give the sound speeds and the Debye temperature. The hydrostatic bulk modulus is a single crystal's, in the limit of zero pressure. The minimum conductivity is Cahill's estimate of what vibrations alone would carry in the same solid fully disordered, at high temperature, and isn't the crystal's.", "An elastically stable crystal can still have unstable vibrations."], "structure": {"cell": {"a": 6.377, "b": 12.195, "c": 6.087}, "sites": [["Ca", "8j", 0.1915, 0.3609, 0], ["Zn", "4a", 0, 0, 0.25], ["As", "8j", 0.2233, 0.1176, 0]], "relaxed_in": "r²SCAN", "starting_structure": "a guess, made by putting other elements into another crystal's structure, and relaxing or resizing it with learned potentials"}, "values": {"bulk_modulus_GPa": 56.0, "shear_modulus_GPa": 28.2, "young_modulus_GPa": 72.5, "poisson_ratio": 0.28, "elastically_stable": true, "elastic_constants_GPa": {"C11": 74.1, "C12": 50.5, "C13": 41.6, "C22": 95.4, "C23": 31.2, "C33": 88.9, "C44": 31.4, "C55": 39.5, "C66": 33.9}, "density_g_per_cm3": 4.14, "hydrostatic_bulk_modulus_GPa": 55.8, "bulk_modulus_bounds_GPa": [55.8, 56.1], "shear_modulus_bounds_GPa": [26.5, 30.0], "universal_anisotropy_index": 0.66, "bulk_over_shear_modulus": 1.98, "young_moduli_along_x_y_z_GPa": [39.4, 60.9, 65.4], "linear_compressibilities_along_x_y_z_per_TPa": [6.51, 4.92, 6.48], "longitudinal_sound_speed_km_per_s": 4.75, "transverse_sound_speed_km_per_s": 2.61, "mean_sound_speed_km_per_s": 2.91, "debye_temperature_K": 302, "minimum_lattice_thermal_conductivity_W_per_m_K": 0.67}, "ground_state": {"method": "r²SCAN", "program": "dft", "energy_above_hull_meV_per_atom": 37, "magnetic_order": "none"}, "notes_on_the_results": {"notes": ["The remaining notes are on the crystal's structure and ground state.", "The crystal lies 37 meV per atom above another structure of this formula, one built by analogy with a form of Ca₂CdAs₂, in space group Cmc2_1.", "At its size, the gap in r²SCAN is typically 20 to 40% too narrow, by our tests, and can be under half the real one."]}, "run_times": {"this_property": ["r²SCAN relaxation in a fixed cell for the elastic constants, 7 runs (10 atoms, 240 k-points): from 10 s (1 step) to 31 s (3 steps) on 16 vCPUs, summing to 2.5 min."]}}